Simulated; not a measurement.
{"property": "local vibrational modes of a defect", "host": "θ-Al₂O₃", "formula": "Al2O3", "defect": "Mg on a site of Al paired with Si on a site of Al", "symbol": "Mg_Al–Si_Al", "charge": "0", "space_group_of_the_host": "C2/m", "series": ["Local modes of Si on a site of Al paired with another defect, in θ-Al₂O₃", "Local modes of Mg_Al–Si_Al in θ-Al₂O₃, by charge", "Local modes of Mg_Al–Si_Al(0) across hosts"], "method": "Every value is calculated by DFT, and not measured, in the plane-wave PAW program VASP 6.6.1, and is in the meta-GGA r²SCAN unless it's under another method's name. The cell has 100 sites, on the lattice of r²SCAN in our DFT code, with one mean-value k-point, a cutoff of 500 eV and the PAW files Al, Mg, O_GW_new and Si. Each run began with a rough one in PBEsol. The form and spin that it starts from were the lowest at this charge in HSE06, in a search of many sites, shapes and spins in our DFT code, on an earlier build, in which this charge is stable for some Fermi levels. That leaves out states whose carrier spreads into the host's bands. Such a search misses a lower form in about 4% of cases. r²SCAN relaxed that start, and moved the light atom (Si#1) by ±0.02 Å along three axes. The other force constants began as the perfect supercell's in r²SCAN, with guessed springs for new bonds. Those that a local mode needs were then calculated, by further moves along it, until at least 95% of it lay along calculated moves. That analysis is by our own code. To compare methods, the screened hybrid HSE06 and the GGAs PBEsol and RPBE were each set to relax the defect in that cell, and to move it there along the highest of those modes, up to three (only the highest of a degenerate set), allowing for a small change in their shape. All keep that one lattice. Each method's own would change its values. There is no dispersion term, spin–orbit coupling, temperature or zero-point expansion of the lattice.", "lab_check": "For modes of heavier atoms, r²SCAN passed a check against 45 measured lines in semiconductors, with none in an oxide. It found no mode for one. Its harmonic values of the rest were 2.0% off on average and 9% at worst, and its changes between defects in one host were 8% off, with the right sign in 269 of the 270 that were over 3%. HSE06 was about 2% off, and PBEsol and RPBE 3 to 4% too low. Over both H and heavier atoms, 45 isotope shifts were 4.6% off. Most of the measured lines were read in abstracts, reviews and tables, and no mode in a gap of the host's bands was among them.", "known_error": "In 95 defects in oxides, nitrides and other crystals with wide gaps, a cell of about twice this size changed local modes by 0.5% on average and 2.6% at most, but for one that relaxed otherwise. A 2×2×2 k-mesh changed those of about 120 defects by 0.2% on average and 3% at most. Harder PAW files at 950 eV changed 115 defects' modes by 0.5% on average and 7% at most. Moving every atom changed three defects' by at most 0.2%. A mode near a band's edge can count as local in one cell and not in another, and one can be missed if it's weakly localised, above all in a gap, or if it lies mostly on a displaced neighbour. Under 1,000 cm⁻¹ HSE06's values, which come from its forces, are now and then rough. ", "definitions": "A local mode here lies outside the perfect crystal's phonon bands (over 1% above their top, or in a gap and 2.5% clear of them), and has at least 30% of its kinetic energy on the light atoms and their neighbours. The defect's other atoms may have modes of their own, which are given apart, and only where they were calculated and lie over 2% above the bands. The point group is that of the atoms within about 3 Å of the defect, to 0.05 Å. Modes that it makes degenerate are given as one, at their mean, since the cell's shape and its k-points can split them, and can lower the point group too. Wavenumbers are harmonic unless they're called anharmonic, and are for each element's commonest isotope. Whether a mode shows in infrared absorption or Raman scattering isn't calculated. A light atom's force constants and own wavenumbers are with every other atom held, along its three principal axes, and aren't lines of a spectrum. Its quartiles are those of the wavenumbers among which its kinetic energy along that axis is shared once all atoms move. Inside the host's bands these are rough, since they rest mostly on the perfect crystal's force constants, and are no sharp lines. A small v is a vacancy.", "structure_in_r²SCAN": {"shape": "One Mg lies on a 6-fold site of Al, with 6 O at 1.98 to 2.10 Å. One Si lies on a 4-fold site of Al, with 4 O at 1.61 to 1.68 Å. Those two atoms are 3.24 Å apart.", "point_group": "C1", "atoms_Å": {"Si#1": "0.000 0.000 0.000", "O#2": "-0.809 1.373 -0.253", "O#3": "0.389 -0.012 1.596", "O#4": "-0.886 -1.356 -0.285", "O#5": "1.212 -0.019 -1.157", "Mg#6": "-2.825 1.452 -0.624"}, "largest_force_left_eV/Å": 0.009}, "electrons_in_r²SCAN": {"net_spin_μB": 0, "least_gap_within_one_spin_at_the_k_point_eV": 6.25, "energies_of_other_net_spins_above_it_unrelaxed_eV": {"2 μB": 6.25}}, "top_of_the_host's_phonon_bands_in_r²SCAN": "955 cm⁻¹, from the force constants of a perfect cell of 190 sites. Those lack the long-range field of the longest longitudinal optical waves, which may lie higher, or in a gap. Without that field a gap among the optical bands can also close, and a mode in it then isn't listed.", "local_modes": [{"r²SCAN_wavenumber_cm⁻¹": 999, "degeneracy": 1, "lies": "5% above the host's phonon bands, but so near them that the longest longitudinal optical waves, which the cell lacks, may reach it", "motion": "It mainly stretches O#2–Si#1.", "shares_of_its_kinetic_energy": {"O#2": 0.52, "Si#1": 0.35, "O#4": 0.04}, "moves_for_a_longest_of_1": {"Si#1": "0.18 -0.59 0.07", "O#2": "-0.36 0.92 -0.12", "O#4": "0.09 0.24 0.03"}, "changes_of_bonds_with_those_moves": {"Si#1–O#2": 1.59, "Si#1–O#3": -0.14, "Si#1–O#4": -0.63}, "isotopes_in_r²SCAN": [{"change": "³⁰Si in place of ²⁸Si at Si#1", "wavenumber_cm⁻¹": 987, "shift_cm⁻¹": -11.3}, {"change": "¹⁸O in place of ¹⁶O at O#2", "wavenumber_cm⁻¹": 973, "shift_cm⁻¹": -25.5}], "by_method_cm⁻¹": {"r²SCAN": 999, "HSE06": 1006, "PBEsol": 980, "RPBE": 982}, "methods'_range_as_%_of_their_mean": 2.7}], "light_atoms_in_r²SCAN": [{"atom": "Si#1", "neighbours_Å": {"O#2": 1.613, "O#3": 1.643, "O#4": 1.645, "O#5": 1.676}, "principal_axes": [{"axis": "-0.14 0.99 -0.07", "force_constant_eV/Å²": 52.2, "own_wavenumber_cm⁻¹": 712, "quartiles_cm⁻¹": [340, 640, 1000]}, {"axis": "-0.08 -0.08 -0.99", "force_constant_eV/Å²": 43.7, "own_wavenumber_cm⁻¹": 652, "quartiles_cm⁻¹": [340, 530, 890]}, {"axis": "0.99 0.14 -0.09", "force_constant_eV/Å²": 36.7, "own_wavenumber_cm⁻¹": 597, "quartiles_cm⁻¹": [300, 440, 820]}]}], "bonds_by_method_Å": {"mean from Si#1 to O#2, O#3, O#4 and O#5": {"r²SCAN": 1.644, "HSE06": 1.641, "PBEsol": 1.651, "RPBE": 1.651}}, "host_crystal": {"primitive_cell_Å": ["0.0000 2.9100 0.0000", "-1.3533 0.0000 5.4554", "5.9045 -1.4550 -0.0128"], "supercell_matrices": {"100 sites": [[-2, 1, 1], [-3, -1, -1], [0, -2, 0]]}}, "run_times": ["r²SCAN relaxation, force constants and local modes, in VASP, in the small cell (100 atoms): 2,271 s on 16 vCPUs (Intel Xeon).", "HSE06 relaxation and displacements, in VASP, in the small cell (100 atoms): 994 s on 32 vCPUs (AMD EPYC).", "PBEsol relaxation and displacements, in VASP, in the small cell (100 atoms): 283 s on 16 vCPUs (AMD EPYC).", "RPBE relaxation and displacements, in VASP, in the small cell (100 atoms): 376 s on 16 vCPUs (AMD EPYC).", "r²SCAN single point at another spin, in VASP, in the small cell (100 atoms): 591 s on 16 vCPUs (AMD EPYC)."]}